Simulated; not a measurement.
{"material": "P4₂/mnm MgF₂(110) on Cmc2₁ BaMgF₄(010)", "family": "junctions of semiconductors and insulators", "design": {"substrate": "BaMgF4", "film": "MgF2", "fit": 1}, "method": "One abrupt interface between two stoichiometric slabs in vacuum, at 0 K, with the film strained to the substrate. Indices are on the axes of each space group's standard setting. Each crystal was relaxed beforehand in r²SCAN+rVV10 in VASP. The learned potential PET-MAD ranked its faces and endings, and with D3 chose the arrangement, and but for magnetic metals and some other magnets set the film's thinning and inner displacements and each slab's far face, which DFT holds as they are. r²SCAN+rVV10 in our DFT code (PAW, 480 eV, dipole correction) relaxed up to 6 Å on each side of the interface, and the same atoms of each slab alone, for up to three pairs of endings. The values are those of the pair with the highest work of separation less the cost of its two cuts, which is the potential's less what the bare slabs gain in DFT. Band edges are those of the unstrained bulk crystals in HSE06, plus any spin–orbit shift from r²SCAN in VASP, lined up by the atoms' potentials in each slab's middle, and followed to the interface along any field there.", "check_against_measurements": {"summary": "The valence offsets were compared with published measurements on 103 pairs, whatever face was measured, and the conduction offsets on 40, many of them derived from measured gaps. They were 0.91 and 0.93 eV off (root mean square). Half of the valence offsets were within 0.38 eV, but 19 missed by over 1 eV, and the worst by 3.9 eV. Sorted afterwards, those with a face that is said to be made neutral by a partly filled plane, or with a warning of a field, did no better than predicting no change, and those with a gap of over 6 eV were about 1.2 eV off. The work and the dipole are unchecked. About a fifth of the library was added after this comparison: most of its magnets, ordered alloys and semimetals, every crystal of over 24 atoms, and those with Pr, Nd or a noble gas.", "properties": {"valence offset": {"bar": "missed, with a mean error in a change of 0.92 eV, against a bar of 0.35 and 1.76 for predicting no change", "least_change_taken_as_resolved": "0.95 eV"}, "conduction offset": {"bar": "missed, with a mean error in a change of 0.70 eV, against a bar of 0.35 and 1.42 for predicting no change", "least_change_taken_as_resolved": "0.95 eV"}}}, "known_limit": "Our DFT code often warns that a k-mesh, which is shifted off Γ, lacks the crystal's symmetry. For 107 bulk crystals with that warning, the HSE06 gaps were within 0.1 eV of VASP's. Its effect on the slabs is untested.", "warnings": ["Nothing tests how far the two crystals would react in time, or whether this interface could be grown. Other faces, endings or oxygen contents can give very different values."], "caution": "Some of these results are doubtful; see the notes after them.", "substrate": {"formula": "BaMgF4", "space_group": "Cmc2_1", "lattice_lengths_A": [4.108, 14.245, 5.765], "face": "(010)", "cells_in_the_ending": 1, "outer_planes_before_relaxing": "F, F at 0.4 Å, Ba at 0.7 Å, MgF at 1.6 Å", "on_the_relaxed_bare_face": "each element's outermost atom lies at a depth of 0.0 Å for F, 0.9 Å for Ba and 1.4 Å for Mg", "hse06_gap_eV": 9.46, "r2scan_rvv10_gap_without_spin_orbit_coupling_eV": 8.11, "spin_orbit_coupling_included": true, "bare_ionisation_energy_eV": 10.07, "bare_electron_affinity_eV": 0.61}, "film": {"formula": "MgF2", "space_group": "P4_2/mnm", "lattice_lengths_A": [4.586, 4.586, 3.027], "face": "(110)", "cells_in_the_ending": 1, "outer_planes_before_relaxing": "F, Mg₂F₂ at 1.3 Å, F at 2.6 Å", "on_the_relaxed_bare_face": "each element's outermost atom lies at a depth of 0.0 Å for F and 1.2 Å for Mg", "note": "The lattice lengths are the unstrained crystal's, and the bare levels the strained film's.", "hse06_gap_eV": 9.63, "r2scan_rvv10_gap_without_spin_orbit_coupling_eV": 8.14, "spin_orbit_coupling_included": false, "bare_ionisation_energy_eV": 11.72, "bare_electron_affinity_eV": 2.09}, "fit": "4 cells of MgF₂(110) on 3 of BaMgF₄(010), with [001] along [001], in 71.1 Å² and 252 atoms; the film is strained by −4.8% and −5.0% in the plane and +1.8% along its normal", "values": {"valence_offset_eV": 0.47, "conduction_offset_eV": 0.63, "work_of_separation_J_per_m2": 0.59, "shortest_distance_across_A": 2.02, "interface_dipole_eV": 2.11, "alignment": "staggered (type II), with the lower conduction edge in BaMgF₄ and the higher valence edge in MgF₂"}, "standard_errors": {}, "definitions": {"valence_offset_eV": "The film's valence edge less the substrate's.", "conduction_offset_eV": "The film's conduction edge less the substrate's.", "work_of_separation_J_per_m2": "The energy to part the interface into two relaxed slabs, with the film still strained.", "shortest_distance_across_A": "The shortest distance between an atom of the substrate and one of the film.", "interface_dipole_eV": "How far joining raises the film's levels against the substrate's, from where a common vacuum level puts them."}, "search": ["the learned potential PET-MAD, with D3's dispersion, relaxed 32 placings, and has a work of separation of 0.63 J/m² for this one", "BaMgF₄ ends, before relaxing and in one cell of its face, in F, F at 0.4 Å, Ba at 0.7 Å, MgF at 1.6 Å", "MgF₂ ends, before relaxing and in one cell of its face, in F, Mg₂F₂ at 1.3 Å, F at 2.6 Å"], "other_endings": [], "bonding": "shortest distance across 2.02 Å (Mg–F, the film's atom first); contacts within 1.17 times their covalent radii and 0.7 Å of both atoms' shortest: Mg–F 4.2 per nm² at 2.02–2.09 Å, F–Ba 5.6 per nm² at 2.52–2.66 Å", "structure": {"cell_A": [[0.0, 5.765, 0.0], [-12.325, 0.0, 0.0], [0.0, 0.0, 53.76]], "symbols": "F F Ba Mg F F F F Mg Ba F F F F Ba Mg F F F F Mg Ba F F F F Ba Mg F F F F Mg Ba F F F F Ba Mg F F F F Mg Ba F F F F Ba Mg F F F F Mg Ba F F F F Ba Mg F F F F Mg Ba F F F F Ba Mg F F F F Mg Ba F F F F Ba Mg F F F F Mg Ba F F F F Ba Mg F F F F Mg Ba F F F Mg Mg F F F F Mg Mg F F F F Mg Mg F F F F Mg Mg F F F F Mg Mg F F F F Mg Mg F F F F Mg Mg F F F F Mg Mg F F F F Mg Mg F F F F Mg Mg F F F F Mg Mg F F F F Mg Mg F F F F Mg Mg F F F F Mg Mg F F F F Mg Mg F F F F Mg Mg F F F F Mg Mg F F F F Mg Mg F F F F Mg Mg F F F F Mg Mg F F F F Mg Mg F F F F Mg Mg F F F F Mg Mg F F F F Mg Mg F F F", "substrate_atoms": 108, "positions_from_the_learned_potential_A": [[-6.16, 4.31, 6.57], [-6.16, 1.43, 6.95], [-8.22, 2.89, 7.43], [-6.16, 5.61, 8.01], [-8.22, 5.57, 8.18], [-6.16, 3.89, 9.09], [-6.16, 0.96, 9.64], [-8.22, 2.66, 10.47], [-6.16, 2.69, 10.62], [-8.22, 5.75, 11.44], [-6.16, 4.2, 11.8], [-6.16, 1.51, 12.17], [-8.22, 4.4, 13.69], [-4.11, 1.32, 14.06], [-6.16, 2.87, 14.42], [-8.22, 5.57, 15.24], [-6.16, 5.54, 15.37], [-8.22, 3.82, 16.17], [-8.22, 0.94, 16.81], [-6.16, 2.66, 17.61], [-8.22, 2.69, 17.74], [-6.16, 5.75, 18.57], [-8.22, 4.2, 18.92], [-4.11, 1.51, 19.29], [-6.16, 4.4, 20.81], [-6.16, 1.32, 21.18], [-8.22, 2.88, 21.51], [-6.05, 5.58, 22.33], [-8.22, 5.57, 22.42], [-6.05, 3.87, 23.33], [-6.02, 0.97, 23.9], [-4.13, 2.63, 25.01], [-6.2, 2.67, 24.91], [-4.18, 5.72, 25.79], [-6.31, 4.25, 25.94], [-6.84, 1.54, 26.39], [-2.05, 4.31, 6.57], [-2.05, 1.43, 6.95], [-4.11, 2.89, 7.43], [-2.05, 5.61, 8.01], [-4.11, 5.57, 8.18], [-2.05, 3.89, 9.09], [-2.05, 0.96, 9.64], [-4.11, 2.66, 10.47], [-2.05, 2.69, 10.62], [-4.11, 5.75, 11.44], [-2.05, 4.2, 11.8], [-2.05, 1.51, 12.17], [-4.11, 4.4, 13.69], [-0.0, 1.32, 14.06], [-2.05, 2.87, 14.42], [-4.11, 5.57, 15.24], [-2.05, 5.54, 15.37], [-4.11, 3.82, 16.17], [-4.11, 0.94, 16.81], [-2.05, 2.66, 17.61], [-4.11, 2.69, 17.74], [-2.05, 5.75, 18.57], [-4.11, 4.2, 18.92], [-0.0, 1.51, 19.29], [-2.05, 4.4, 20.81], [-2.05, 1.32, 21.18], [-4.09, 2.87, 21.53], [-2.05, 5.58, 22.44], [-4.05, 5.56, 22.45], [-2.05, 3.82, 23.46], [-2.05, 0.95, 24.1], [-12.29, 2.62, 25.04], [-2.05, 2.69, 25.13], [-12.27, 5.7, 25.85], [-2.07, 4.27, 26.25], [-2.1, 1.5, 26.81], [-10.27, 4.31, 6.57], [-10.27, 1.43, 6.95], [-0.0, 2.89, 7.43], [-10.27, 5.61, 8.01], [-0.0, 5.57, 8.18], [-10.27, 3.89, 9.09], [-10.27, 0.96, 9.64], [-12.32, 2.66, 10.47], [-10.27, 2.69, 10.62], [-12.33, 5.75, 11.44], [-10.27, 4.2, 11.8], [-10.27, 1.51, 12.17], [-12.33, 4.4, 13.69], [-8.22, 1.32, 14.06], [-10.27, 2.87, 14.42], [-12.33, 5.57, 15.24], [-10.27, 5.54, 15.37], [-12.33, 3.82, 16.17], [-12.33, 0.94, 16.81], [-10.27, 2.66, 17.61], [-12.33, 2.69, 17.74], [-10.27, 5.75, 18.57], [-12.33, 4.2, 18.92], [-8.22, 1.51, 19.29], [-10.27, 4.4, 20.81], [-10.27, 1.32, 21.18], [-0.02, 2.87, 21.53], [-10.37, 5.57, 22.34], [-0.05, 5.56, 22.45], [-10.37, 3.82, 23.29], [-10.4, 0.94, 23.94], [-8.19, 2.69, 24.31], [-10.21, 2.66, 24.91], [-8.19, 5.55, 25.03], [-10.1, 4.27, 25.85], [-9.44, 1.58, 26.39], [-2.0, 1.58, 47.19], [-11.25, 1.58, 45.63], [-2.01, 3.03, 45.99], [-0.11, 3.02, 45.9], [-10.06, 3.02, 45.91], [-2.01, 1.58, 44.53], [-11.25, 1.58, 43.74], [-2.0, 1.58, 42.54], [-11.25, 3.02, 42.4], [-9.39, 3.02, 42.48], [-0.77, 3.02, 42.48], [-11.25, 1.58, 41.13], [-2.01, 1.58, 40.47], [-11.25, 1.58, 39.15], [-2.01, 3.02, 39.15], [-0.15, 3.02, 39.15], [-10.02, 3.02, 39.15], [-2.01, 1.58, 37.83], [-11.25, 1.58, 37.17], [-2.01, 1.58, 35.85], [-11.25, 3.02, 35.85], [-9.39, 3.02, 35.85], [-0.78, 3.02, 35.84], [-11.25, 1.58, 34.52], [-2.01, 1.58, 33.87], [-11.22, 1.59, 32.51], [-1.98, 2.99, 32.54], [-0.13, 3.01, 32.59], [-10.01, 3.04, 32.52], [-1.9, 1.58, 31.2], [-11.25, 1.61, 30.5], [-2.13, 1.59, 28.85], [-11.28, 3.0, 29.09], [-9.38, 3.03, 28.83], [-0.88, 3.04, 29.03], [-11.5, 1.52, 27.85], [-8.16, 1.58, 47.19], [-5.09, 1.58, 45.63], [-8.17, 3.03, 45.99], [-6.27, 3.02, 45.9], [-3.9, 3.02, 45.91], [-8.17, 1.58, 44.53], [-5.09, 1.58, 43.74], [-8.17, 1.58, 42.54], [-5.08, 3.02, 42.4], [-3.23, 3.02, 42.48], [-6.94, 3.02, 42.48], [-5.09, 1.58, 41.13], [-8.17, 1.58, 40.47], [-5.09, 1.58, 39.15], [-8.17, 3.02, 39.15], [-6.31, 3.02, 39.15], [-3.86, 3.02, 39.15], [-8.17, 1.58, 37.83], [-5.09, 1.58, 37.17], [-8.17, 1.58, 35.85], [-5.09, 3.02, 35.85], [-3.23, 3.02, 35.85], [-6.94, 3.02, 35.84], [-5.09, 1.58, 34.52], [-8.17, 1.58, 33.87], [-5.1, 1.59, 32.5], [-8.16, 3.0, 32.51], [-6.31, 3.03, 32.63], [-3.85, 3.02, 32.42], [-8.14, 1.58, 31.23], [-5.32, 1.61, 30.51], [-8.2, 1.65, 27.97], [-5.14, 3.01, 29.13], [-3.27, 3.02, 29.44], [-7.0, 3.06, 28.69], [-4.72, 1.52, 27.92], [-2.0, 4.47, 47.19], [-11.25, 4.46, 45.63], [-2.01, 0.14, 45.99], [-0.11, 0.14, 45.9], [-10.06, 0.14, 45.91], [-2.01, 4.46, 44.53], [-11.25, 4.46, 43.74], [-2.0, 4.46, 42.54], [-11.25, 0.14, 42.4], [-9.39, 0.14, 42.48], [-0.77, 0.14, 42.48], [-11.25, 4.46, 41.13], [-2.01, 4.46, 40.47], [-11.25, 4.46, 39.15], [-2.01, 0.14, 39.15], [-0.15, 0.14, 39.15], [-10.02, 0.14, 39.15], [-2.01, 4.46, 37.83], [-11.25, 4.46, 37.17], [-2.01, 4.46, 35.85], [-11.25, 0.14, 35.85], [-9.39, 0.14, 35.85], [-0.78, 0.14, 35.84], [-11.25, 4.46, 34.52], [-2.01, 4.46, 33.87], [-11.25, 4.46, 32.53], [-1.99, 0.17, 32.55], [-0.12, 0.15, 32.57], [-10.02, 0.13, 32.5], [-1.87, 4.46, 31.31], [-11.22, 4.45, 30.5], [-2.05, 4.46, 29.46], [-11.26, 0.16, 29.21], [-9.37, 0.19, 28.82], [-0.89, 0.12, 29.0], [-11.44, 4.51, 27.93], [-8.16, 4.47, 47.19], [-5.09, 4.46, 45.63], [-8.17, 0.14, 45.99], [-6.27, 0.14, 45.9], [-3.9, 0.14, 45.91], [-8.17, 4.46, 44.53], [-5.09, 4.46, 43.74], [-8.17, 4.46, 42.54], [-5.08, 0.14, 42.4], [-3.23, 0.14, 42.48], [-6.94, 0.14, 42.48], [-5.09, 4.46, 41.13], [-8.17, 4.46, 40.47], [-5.09, 4.46, 39.15], [-8.17, 0.14, 39.15], [-6.31, 0.14, 39.15], [-3.86, 0.14, 39.15], [-8.17, 4.46, 37.83], [-5.09, 4.46, 37.17], [-8.17, 4.46, 35.85], [-5.09, 0.14, 35.85], [-3.23, 0.14, 35.85], [-6.94, 0.14, 35.84], [-5.09, 4.46, 34.52], [-8.17, 4.46, 33.87], [-5.09, 4.46, 32.52], [-8.16, 0.17, 32.52], [-6.3, 0.13, 32.61], [-3.86, 0.14, 32.41], [-8.14, 4.47, 31.19], [-5.37, 4.44, 30.51], [-8.19, 4.49, 29.3], [-5.16, 0.15, 29.24], [-3.25, 0.15, 29.46], [-7.0, 0.14, 28.68], [-4.74, 4.5, 27.97]], "relaxed_positions_A": [[-6.16, 4.31, 6.57], [-6.16, 1.43, 6.95], [-8.22, 2.89, 7.43], [-6.16, 5.61, 8.01], [-8.22, 5.57, 8.18], [-6.16, 3.89, 9.09], [-6.16, 0.96, 9.64], [-8.22, 2.66, 10.47], [-6.16, 2.69, 10.62], [-8.22, 5.75, 11.44], [-6.16, 4.2, 11.8], [-6.16, 1.51, 12.17], [-8.22, 4.4, 13.69], [-4.11, 1.32, 14.06], [-6.16, 2.87, 14.42], [-8.22, 5.57, 15.24], [-6.16, 5.54, 15.37], [-8.22, 3.82, 16.17], [-8.22, 0.94, 16.81], [-6.16, 2.66, 17.61], [-8.22, 2.69, 17.74], [-6.16, 5.75, 18.57], [-8.22, 4.2, 18.92], [-4.11, 1.51, 19.29], [-6.16, 4.4, 20.81], [-6.16, 1.32, 21.18], [-8.22, 2.88, 21.52], [-6.05, 5.58, 22.33], [-8.22, 5.57, 22.41], [-6.06, 3.86, 23.31], [-6.0, 0.96, 23.9], [-4.13, 2.63, 25.01], [-6.2, 2.67, 24.91], [-4.18, 5.73, 25.81], [-6.32, 4.26, 25.91], [-6.87, 1.53, 26.38], [-2.05, 4.31, 6.57], [-2.05, 1.43, 6.95], [-4.11, 2.89, 7.43], [-2.05, 5.61, 8.01], [-4.11, 5.57, 8.18], [-2.05, 3.89, 9.09], [-2.05, 0.96, 9.64], [-4.11, 2.66, 10.47], [-2.05, 2.69, 10.62], [-4.11, 5.75, 11.44], [-2.05, 4.2, 11.8], [-2.05, 1.51, 12.17], [-4.11, 4.4, 13.69], [0.0, 1.32, 14.06], [-2.05, 2.87, 14.42], [-4.11, 5.57, 15.24], [-2.05, 5.54, 15.37], [-4.11, 3.82, 16.17], [-4.11, 0.94, 16.81], [-2.05, 2.66, 17.61], [-4.11, 2.69, 17.74], [-2.05, 5.75, 18.57], [-4.11, 4.2, 18.92], [0.0, 1.51, 19.29], [-2.05, 4.4, 20.81], [-2.05, 1.32, 21.18], [-4.09, 2.86, 21.55], [-2.05, 5.58, 22.45], [-4.05, 5.56, 22.44], [-2.05, 3.8, 23.44], [-2.05, 0.94, 24.11], [-12.3, 2.62, 25.03], [-2.05, 2.69, 25.15], [-12.26, 5.73, 25.87], [-2.06, 4.29, 26.24], [-2.08, 1.51, 26.86], [-10.27, 4.31, 6.57], [-10.27, 1.43, 6.95], [-0.0, 2.89, 7.43], [-10.27, 5.61, 8.01], [-0.0, 5.57, 8.18], [-10.27, 3.89, 9.09], [-10.27, 0.96, 9.64], [-12.32, 2.66, 10.47], [-10.27, 2.69, 10.62], [-12.33, 5.75, 11.44], [-10.27, 4.2, 11.8], [-10.27, 1.51, 12.17], [-12.33, 4.4, 13.69], [-8.22, 1.32, 14.06], [-10.27, 2.87, 14.42], [-12.33, 5.57, 15.24], [-10.27, 5.54, 15.37], [-12.33, 3.82, 16.17], [-12.33, 0.94, 16.81], [-10.27, 2.66, 17.61], [-12.33, 2.69, 17.74], [-10.27, 5.75, 18.57], [-12.33, 4.2, 18.92], [-8.22, 1.51, 19.29], [-10.27, 4.4, 20.81], [-10.27, 1.32, 21.18], [-0.02, 2.87, 21.54], [-10.37, 5.57, 22.34], [-0.05, 5.56, 22.43], [-10.37, 3.82, 23.28], [-10.41, 0.94, 23.93], [-8.2, 2.68, 24.3], [-10.21, 2.66, 24.91], [-8.19, 5.56, 25.01], [-10.1, 4.28, 25.84], [-9.46, 1.57, 26.39], [-2.0, 1.59, 47.19], [-11.26, 1.59, 45.63], [-2.01, 3.03, 45.99], [-0.12, 3.03, 45.9], [-10.07, 3.03, 45.91], [-2.02, 1.59, 44.53], [-11.26, 1.59, 43.74], [-2.01, 1.59, 42.54], [-11.25, 3.03, 42.4], [-9.4, 3.03, 42.48], [-0.78, 3.03, 42.48], [-11.26, 1.59, 41.13], [-2.01, 1.59, 40.47], [-11.26, 1.59, 39.15], [-2.01, 3.03, 39.15], [-0.16, 3.03, 39.15], [-10.03, 3.03, 39.15], [-2.01, 1.59, 37.83], [-11.26, 1.59, 37.17], [-2.01, 1.59, 35.85], [-11.26, 3.03, 35.85], [-9.4, 3.03, 35.85], [-0.79, 3.03, 35.84], [-11.26, 1.59, 34.52], [-2.01, 1.59, 33.87], [-11.23, 1.59, 32.51], [-2.0, 3.0, 32.54], [-0.14, 3.02, 32.55], [-10.02, 3.04, 32.53], [-1.94, 1.59, 31.17], [-11.22, 1.61, 30.5], [-2.08, 1.59, 28.95], [-11.27, 3.01, 29.09], [-9.37, 3.04, 28.8], [-0.86, 3.05, 29.08], [-11.51, 1.53, 27.86], [-8.17, 1.59, 47.19], [-5.09, 1.59, 45.63], [-8.17, 3.03, 45.99], [-6.28, 3.03, 45.9], [-3.91, 3.03, 45.91], [-8.18, 1.59, 44.53], [-5.09, 1.59, 43.74], [-8.17, 1.59, 42.54], [-5.09, 3.03, 42.4], [-3.24, 3.03, 42.48], [-6.94, 3.03, 42.48], [-5.09, 1.59, 41.13], [-8.18, 1.59, 40.47], [-5.09, 1.59, 39.15], [-8.17, 3.03, 39.15], [-6.32, 3.03, 39.15], [-3.87, 3.03, 39.15], [-8.17, 1.59, 37.83], [-5.1, 1.59, 37.17], [-8.17, 1.59, 35.85], [-5.09, 3.03, 35.85], [-3.24, 3.03, 35.85], [-6.95, 3.03, 35.84], [-5.09, 1.59, 34.52], [-8.18, 1.59, 33.87], [-5.12, 1.59, 32.5], [-8.17, 3.0, 32.52], [-6.32, 3.04, 32.61], [-3.86, 3.03, 32.43], [-8.15, 1.58, 31.22], [-5.3, 1.61, 30.5], [-8.2, 1.64, 27.97], [-5.15, 3.01, 29.1], [-3.27, 3.02, 29.37], [-7.01, 3.07, 28.67], [-4.77, 1.52, 27.9], [-2.0, 4.47, 47.19], [-11.26, 4.47, 45.63], [-2.01, 0.15, 45.99], [-0.12, 0.14, 45.9], [-10.07, 0.14, 45.91], [-2.02, 4.47, 44.53], [-11.26, 4.47, 43.74], [-2.01, 4.47, 42.54], [-11.25, 0.15, 42.4], [-9.4, 0.14, 42.48], [-0.78, 0.14, 42.48], [-11.26, 4.47, 41.13], [-2.01, 4.47, 40.47], [-11.26, 4.47, 39.15], [-2.01, 0.15, 39.15], [-0.16, 0.15, 39.15], [-10.03, 0.14, 39.15], [-2.01, 4.47, 37.83], [-11.26, 4.47, 37.17], [-2.01, 4.47, 35.85], [-11.26, 0.15, 35.85], [-9.4, 0.15, 35.85], [-0.79, 0.14, 35.84], [-11.26, 4.47, 34.52], [-2.01, 4.47, 33.87], [-11.25, 4.47, 32.54], [-2.0, 0.17, 32.54], [-0.14, 0.15, 32.53], [-10.02, 0.13, 32.51], [-1.91, 4.47, 31.3], [-11.17, 4.45, 30.5], [-2.05, 4.46, 29.44], [-11.24, 0.16, 29.22], [-9.36, 0.18, 28.8], [-0.87, 0.11, 29.05], [-11.44, 4.51, 27.93], [-8.17, 4.47, 47.19], [-5.09, 4.47, 45.63], [-8.17, 0.15, 45.99], [-6.28, 0.14, 45.9], [-3.91, 0.14, 45.91], [-8.18, 4.47, 44.53], [-5.09, 4.47, 43.74], [-8.17, 4.47, 42.54], [-5.09, 0.15, 42.4], [-3.24, 0.14, 42.48], [-6.94, 0.14, 42.48], [-5.09, 4.47, 41.13], [-8.18, 4.47, 40.47], [-5.09, 4.47, 39.15], [-8.17, 0.15, 39.15], [-6.32, 0.15, 39.15], [-3.87, 0.14, 39.15], [-8.17, 4.47, 37.83], [-5.1, 4.47, 37.17], [-8.17, 4.47, 35.85], [-5.09, 0.15, 35.85], [-3.24, 0.15, 35.85], [-6.95, 0.14, 35.84], [-5.09, 4.47, 34.52], [-8.18, 4.47, 33.87], [-5.1, 4.46, 32.53], [-8.17, 0.17, 32.53], [-6.31, 0.13, 32.58], [-3.87, 0.15, 32.41], [-8.16, 4.47, 31.19], [-5.36, 4.44, 30.5], [-8.19, 4.49, 29.32], [-5.17, 0.15, 29.23], [-3.26, 0.14, 29.39], [-7.01, 0.14, 28.68], [-4.78, 4.51, 27.95]], "largest_force_eV_per_A": 0.029}, "notes_on_the_results": {"warnings": ["In the slab of MgF₂, the elements' potentials have shifted from the bulk's by amounts that differ by 0.40 eV, and their mean places its edges.", "The joined cell has rearranged, moving an atom of Mg in MgF₂ by 1.3 Å, and another search could end elsewhere."]}, "run_times": ["structure search with the learned potential PET-MAD and D3 (252 atoms): 634 s on 16 vCPUs (AMD EPYC).", "r²SCAN+rVV10 potentials and edges of a bulk crystal in our DFT code, 2 runs (6 to 12 atoms): 3 to 6 s each on 16 vCPUs (AMD EPYC).", "HSE06 band edges of a bulk crystal in our DFT code, 2 runs (6 to 12 atoms): 5 to 13 s each on 16 vCPUs (AMD EPYC, Intel Xeon).", "r²SCAN+rVV10 relaxation of a slab in our DFT code, 3 runs (108 to 252 atoms): 156 to 3,030 s each on 16 vCPUs (AMD EPYC, Intel Xeon).", "r²SCAN+rVV10 single point of a slab in our DFT code, 3 runs (108 to 252 atoms): 72 to 858 s each on 16 vCPUs (AMD EPYC, Intel Xeon)."]}